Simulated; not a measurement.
{"formula": "Rb2NaNbS4", "space_group": "P-1", "property": "Bader charges", "method": {"name": "r²SCAN+rVV10, with Bader's analysis of the density", "program": "our DFT code", "known_error": "In our tests on over 100 crystals, our DFT code's and VASP's mean charges of an element differed by 0.01 e in the median, and by about 0.3 e at most, in perchlorates, where our DFT code's match a calculation with all the electrons."}, "notes": ["Sites are numbered by element in the order of the structure's list, and are given only where an element's atoms differ by 0.05 e or more.", "A Bader charge is not an oxidation state: in a salt it's usually smaller, and in an alloy it also counts how the atoms share the space.", "Our own script averages the atoms' charges, and gives any maximum of the density on a bond between two like atoms of a non-metal or metalloid to those atoms.", "The remaining notes are on the crystal's structure and ground state.", "The gap in r²SCAN+rVV10 is typically 20 to 30% too narrow, by our tests."], "structure": {"cell": {"a": 7.058, "b": 7.09, "c": 9.474, "alpha": 92.29, "beta": 93.86, "gamma": 95.78}, "sites": [["Rb", "2i", 0.2037, 0.1332, 0.1526], ["Rb", "2i", 0.2676, 0.7063, 0.5027], ["Na", "2i", 0.272, 0.6215, 0.9716], ["Nb", "2i", 0.2608, 0.2294, 0.7329], ["S", "2i", 0.0004, 0.3343, 0.8299], ["S", "2i", 0.2157, 0.1997, 0.4947], ["S", "2i", 0.3143, 0.9468, 0.8261], ["S", "2i", 0.4884, 0.5449, 0.2136]], "relaxed_in": "r²SCAN+rVV10", "starting_structure": "a guess, made by putting other elements into another crystal's structure, and relaxing or resizing it with learned potentials"}, "values": {"mean_charges_e": {"Rb": 0.84, "Na": 0.86, "Nb": 1.93, "S": -1.11}, "charges_of_unlike_sites_e": {"S1": -1.15, "S2": -1.06, "S3": -1.13, "S4": -1.13}, "mean_basin_volumes_Å3": {"Rb": 29.3, "Na": 9.6, "Nb": 14.4, "S": 38.1}}, "ground_state": {"method": "r²SCAN+rVV10", "program": "our DFT code", "energy_above_hull_meV_per_atom": 0, "magnetic_order": "none"}, "run_times": {"this_property": ["Our DFT code, r²SCAN+rVV10 single point with Bader charges (16 atoms, 90 k-points): 17 s on 16 vCPUs (AMD EPYC)."]}}